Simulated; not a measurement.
{"series": "Ru at the Σ3 (111)[1-10] symmetric tilt boundary of fcc metals", "what_changes": "the host", "about": "These values are gathered from the members' own records, and the series may have further members that aren't given here. A pair of members is compared in the methods that have both. The methods disagree on it if two put it in opposite orders, each by more than any stated margin, and it's otherwise too close to tell if one is within that margin. Signs are counted likewise. A percentage is null where the mean size is within the margin. Agreement between methods doesn't show that they're right.", "quantities": [{"quantity": "segregation energy, in eV: the guest's lowest form at the boundary less its lowest in the bulk, so negative where it's bound", "methods_and_checks": ["r²SCAN relaxations, from a learned potential's search, with the other methods as single points on those structures, scaled to their own lattices. They're at 0 K, with one guest in a small periodic cell. In our tests on 14 cases in metals, twice the area moved the lowest segregation energy by 0.04 eV on average (6% of the mean size, and at most 0.20 eV), and the change in the work of separation by 0.05 eV on average (5% of the mean size, and at most 0.39 eV). Harder searches on other potentials found a form over 0.05 eV lower, in the bulk or at the boundary, in none of 40 random cases, and on the faces in 1 of 40. This sort missed its lab check, of segregation energies in metals. Differences between guests' enthalpies in one metal were off by 0.43 eV, or 139% of their measured size. The median of three of our higher-energy boundaries stood for a polycrystal. Ours is the lowest site's energy at 0 K, while a measurement is made hot, and averages over many sites."], "members": [{"member": "Cu", "r²SCAN": 0.05, "PBEsol": 0.05, "RPBE": 0.03}, {"member": "Rh", "r²SCAN": -0.03, "PBEsol": -0.02, "RPBE": -0.02}, {"member": "Ir", "r²SCAN": -0.04, "PBEsol": -0.04, "RPBE": -0.03}], "agreement": {"margin": 0.05, "all methods": {"on_each_member's_sign": {"agree": 0, "disagree": 0, "too_close_to_tell": 3}, "on_each_pair's_order": {"agree": 1, "disagree": 0, "too_close_to_tell": 2}}, "PBEsol against r²SCAN": {"on_each_member's_sign": {"agree": 0, "disagree": 0, "too_close_to_tell": 3}, "on_each_pair's_order": {"agree": 2, "disagree": 0, "too_close_to_tell": 1}, "mean_difference": 0.00333, "mean_absolute_difference_as_percent_of_the_mean_size": null, "mean_absolute_difference_in_changes_between_members_as_percent_of_their_mean_size": 11.1}, "RPBE against r²SCAN": {"on_each_member's_sign": {"agree": 0, "disagree": 0, "too_close_to_tell": 3}, "on_each_pair's_order": {"agree": 1, "disagree": 0, "too_close_to_tell": 2}, "mean_difference": 0.0, "mean_absolute_difference_as_percent_of_the_mean_size": null, "mean_absolute_difference_in_changes_between_members_as_percent_of_their_mean_size": 33.3}}}, {"quantity": "change in the ideal work of separation, in eV for each guest, when the boundary is parted into two free faces, with the guest in its lowest form on or just under either face", "methods_and_checks": ["r²SCAN relaxations, from a learned potential's search, with the other methods as single points on those structures, scaled to their own lattices. They're at 0 K, with one guest in a small periodic cell. In our tests on 14 cases in metals, twice the area moved the lowest segregation energy by 0.04 eV on average (6% of the mean size, and at most 0.20 eV), and the change in the work of separation by 0.05 eV on average (5% of the mean size, and at most 0.39 eV). Harder searches on other potentials found a form over 0.05 eV lower, in the bulk or at the boundary, in none of 40 random cases, and on the faces in 1 of 40. This sort passed its lab check, of the sign of a guest's effect on cohesion in metals. Most of those measurements are loose, and the size of the change is unchecked."], "members": [{"member": "Cu", "r²SCAN": 0.09, "PBEsol": 0.09, "RPBE": 0.09}, {"member": "Rh", "note": "In r²SCAN, on the faces, the cell without the guest is magnetic, which may be an artefact.", "r²SCAN": -0.07, "PBEsol": -0.07, "RPBE": -0.07}, {"member": "Ir", "r²SCAN": -0.07, "PBEsol": -0.05, "RPBE": -0.05}], "agreement": {"margin": 0.05, "all methods": {"on_each_member's_sign": {"agree": 2, "disagree": 0, "too_close_to_tell": 1}, "on_each_pair's_order": {"agree": 2, "disagree": 0, "too_close_to_tell": 1}}, "PBEsol against r²SCAN": {"on_each_member's_sign": {"agree": 2, "disagree": 0, "too_close_to_tell": 1}, "on_each_pair's_order": {"agree": 2, "disagree": 0, "too_close_to_tell": 1}, "mean_difference": 0.00667, "mean_absolute_difference_as_percent_of_the_mean_size": 8.7, "mean_absolute_difference_in_changes_between_members_as_percent_of_their_mean_size": 12.5}, "RPBE against r²SCAN": {"on_each_member's_sign": {"agree": 2, "disagree": 0, "too_close_to_tell": 1}, "on_each_pair's_order": {"agree": 2, "disagree": 0, "too_close_to_tell": 1}, "mean_difference": 0.00667, "mean_absolute_difference_as_percent_of_the_mean_size": 8.7, "mean_absolute_difference_in_changes_between_members_as_percent_of_their_mean_size": 12.5}}}]}